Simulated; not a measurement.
{"formula": "AcOsSi2", "space_group": "P2_1/m", "property": "Bader charges", "method": {"name": "r²SCAN, with Bader's analysis of the density", "program": "our DFT code", "known_error": "In our tests on over 100 crystals, our DFT code's and VASP's mean charges of an element differed by 0.01 e in the median, and by about 0.3 e at most, in perchlorates, where our DFT code's match a calculation with all the electrons."}, "notes": ["Sites are numbered by element in the order of the structure's list, and are given only where an element's atoms differ by 0.05 e or more.", "A Bader charge is not an oxidation state: in a salt it's usually smaller, and in an alloy it also counts how the atoms share the space.", "Our own script averages the atoms' charges, and gives any maximum of the density on a bond between two like atoms of a non-metal or metalloid to those atoms.", "Electrons between the atoms, as in an electride, count as an atom's unless the density has a maximum there.", "The values leave out spin–orbit coupling."], "values": {"mean_charges_e": {"Ac": 1.64, "Os": -1.54, "Si": -0.05}, "charges_of_unlike_sites_e": {"Si1": -0.65, "Si2": 0.54}, "mean_basin_volumes_Å3": {"Ac": 23.7, "Os": 23.3, "Si": 17.4}}, "structure": {"cell": {"a": 4.6, "b": 4.293, "c": 8.498, "beta": 103.16}, "sites": [["Ac", "2e", 0.0979, 0.25, 0.2024], ["Os", "2e", 0.3775, 0.25, 0.6099], ["Si", "2e", 0.4571, 0.25, 0.9022], ["Si", "2e", 0.8244, 0.25, 0.5024]], "relaxed_in": "r²SCAN", "starting_structure": "a guess, made by putting other elements into another crystal's structure, and relaxing or resizing it with learned potentials"}, "ground_state": {"method": "r²SCAN", "program": "our DFT code", "energy_above_hull_meV_per_atom": 0, "magnetic_order": "none"}, "run_times": {"this_property": ["Our DFT code, r²SCAN single point with Bader charges (8 atoms, 528 k-points): 19 s on 16 vCPUs (Intel Xeon)."]}}